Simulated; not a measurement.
{"reaction": "WH2Cp2 + SiH2 → WH(SiH3)Cp2", "what": "Insertion in the gas: SiH2 inserts into the W–H bond.", "abbreviations": {"Cp": "cyclopentadienyl, C5H5"}, "about": "One reaction of two uncharged molecules in the gas. The first is a precursor for atomic layer or chemical vapour deposition, a fragment of one or the product of its earlier exchanges, and the other a co-reactant, etchant, by-product or radical that it may meet. Such reactions run where doses overlap, and are only analogues of those on a surface. The reaction was listed by rule, so the same pair may react faster in another way, and its molecules may never have been made. Each is taken as a monomer, though some, such as BH3 and many of Al's, dimerise. Formulas show which atoms are joined, and no multiple bonds.", "method": {"program": "PySCF 2.15.1, in Gaussian basis sets with density fitting. Elements beyond Kr have scalar-relativistic core potentials, and lighter ones no relativity.", "search": "The learned potential OrbMol-v2 searched each molecule's shapes, conformers and spins. It sought the path from random guesses with the bonds half made, and by drawing the free molecules together, and followed each saddle down on both sides. Isomers of one complex are taken to interconvert freely.", "structures": "The lowest few forms of each molecule and the lowest path's saddles were relaxed in ωB97X-D3(BJ), in def2-TZVP with def2-SVP on C and H. So were that path's intermediates, and the reactants' complex and the deepest one where the potential binds them by over 34 kJ/mol, in one whole spin. That functional also gave the harmonic vibrations (by finite differences), the dipoles, the Mayer bond orders and the Hirshfeld charges, whose free atoms are spherical, spin-restricted Hartree–Fock ones.", "energies": "Single points on those structures in def2-TZVPD, with no counterpoise correction. ωB97M-V is the main method, and each molecule has the spin that is lowest in it. Open shells are unrestricted, and so is a singlet saddle, pair's complex or molecule with a partly filled d shell, where ωB97X-D3(BJ) finds that lower. Those states were tested for stability only in that functional, from which the others start. The d⁰ molecules of Cr, Ru and Os were tested too, unless a doubt says otherwise, but are taken as open shells only where all four functionals prefer that by 8 kJ/mol or more, since exact exchange favours it. Other singlet molecules are restricted and untested. r²SCAN has no exact exchange, and usually puts barriers too low. Spin–orbit coupling is left out, but for the levels of free O, OH and halogen atoms, which are from separate first-order PBE0 runs in our DFT code.", "thermal_terms": "Ideal gases at 1 bar, of rigid rotors with unscaled harmonic vibrations, each in one conformer. The entropy of modes under about 100 cm⁻¹ is damped by Grimme's formula. All the methods share these terms.", "rates": "Transition-state theory from the free reactants over each saddle, with Eckart's tunnelling. That is in series with their meeting, as hard spheres 5 Å across, and with the products' parting, by detailed balance with such a meeting (or for a single product, with its falling apart at kT/h). They're forward rates, in the limit of high pressure, with any complex in a steady state. An error of 10 kJ/mol changes one eightfold at 300 °C. The shared entropies' error can be tenfold too, and isn't in the spread."}, "known_errors": ["Against measurements on small molecules, ωB97M-V missed three of our five marks. Its reaction enthalpies are off by 7 kJ/mol on average (8%) in 27 cases with no transition metal, which passed, and by 20 (24%) in 14 with one, which missed. Its 16 rates of abstraction are off threefold on average, which passed. Its 12 other rates are off twentyfold, and their changes between like cases by 106%, which missed. The worst are its only two of transition metals: Ti(NMe2)4 with NH3 is ten million times too slow, for no known reason, and Fe(CO)4 with H2, which changes spin, 20,000 times too fast. Its 20 activation energies are off by 7 kJ/mol (42%), which missed. In that order CCSD(T), which lacks that Ti case, is off by 6%, 16%, elevenfold, eightfold and 21%. Four more cases have no calculated rate. Nearly all the rates are of silanes and germanes, and none is of Mo, W, Ru, Rh or Ir, nor of an exchange between centres, a silylation, an addition to an oxo or a transfer of O.", "In 47 random cases with a rate, most of them small, a separate search from other random starts gave one over ten times higher in 1 (2%), by 300,000 times, and over ten times lower in 2.", "DFT refines only the potential's lowest saddle for a stage, unless that fails. "], "molecules": {"WH2Cp2": {"spin": "singlet", "reacting_bonds": ["W–H 1.70 Å, order 0.90"], "charges_e": ["W +0.17"], "dipole_D": 1.55, "symmetry_number": 2}, "SiH2": {"spin": "singlet", "dipole_D": 0.27, "symmetry_number": 2}, "WH(SiH3)Cp2": {"spin": "singlet", "reacting_bonds": ["W–Si 2.52 Å, order 0.95", "Si–H 1.50 Å, order 0.93"], "charges_e": ["W +0.15", "Si +0.09"], "dipole_D": 3.85, "symmetry_number": 1}}, "the_parted_bond_in_the_product": "W–H 3.44 Å, order 0.00", "reaction_enthalpy_at_298_K_kJ_mol": {"ωB97M-V": -256.4, "PW6B95-D3(BJ)": -270.2, "PBE0-D3(BJ)": -278.0, "r²SCAN-D4": -275.7, "range": "21.6 kJ/mol, 8% of their mean size", "signs": "agree"}, "of_which_zero_point_kJ_mol": 16.5, "reaction_entropy_at_298_K_J_mol_K": -157.6, "ωB97M-V_reaction_free_energy_at_1_bar_kJ_mol": {"100 °C": -197.3, "200 °C": -181.1, "300 °C": -164.9, "400 °C": -148.9}, "paths": [{"whole_spin": "singlet", "tries": 104, "path": "The lowest found. A lower one may exist.", "stages": [{"saddle_between": "the reactants' complex and the product, by descents in DFT", "imaginary_mode_cm-1": "730i", "enthalpy_over_the_free_reactants_at_298_K_kJ_mol": {"ωB97M-V": -62.1, "PW6B95-D3(BJ)": -90.2, "PBE0-D3(BJ)": -98.0, "r²SCAN-D4": -103.3, "range": "41.2 kJ/mol, 47% of their mean size", "signs": "agree"}, "of_which_zero_point_kJ_mol": 10.1, "entropy_at_298_K_J_mol_K": -160.9, "parting": ["W–H 2.08 Å, order 0.30"], "forming": ["W–Si 2.73 Å, order 0.70", "Si–H 1.59 Å, order 0.67"], "charge_on_the_first_reactants_atoms_e": 0.33, "structure_Å": "W 0.00 0.00 0.00; C 1.63 0.53 -1.46; H 2.63 0.87 -1.17; C 0.54 1.37 -1.82; H 0.52 2.46 -1.77; C -0.55 0.55 -2.19; H -1.54 0.90 -2.46; C -0.15 -0.83 -2.11; H -0.76 -1.69 -2.39; C 1.21 -0.83 -1.66; H 1.85 -1.71 -1.57; C 1.10 -1.54 1.16; H 1.76 -2.28 0.71; C 1.51 -0.24 1.65; H 2.52 0.17 1.63; C 0.37 0.35 2.28; H 0.34 1.33 2.75; C -0.72 -0.53 2.14; H -1.74 -0.34 2.47; C -0.29 -1.72 1.45; H -0.90 -2.60 1.26; H -0.02 1.63 0.41; H -1.99 -0.57 -0.22; Si -2.59 0.87 0.11; H -3.47 0.20 1.14; H -3.38 0.78 -1.16"}], "lowest_complexes_found": [{"what": "the reactants' complex", "enthalpy_over_the_free_reactants_at_298_K_kJ_mol": {"ωB97M-V": -96.5, "PW6B95-D3(BJ)": -111.1, "PBE0-D3(BJ)": -117.1, "r²SCAN-D4": -113.9, "range": "20.6 kJ/mol, 19% of their mean size", "signs": "agree"}, "entropy_at_298_K_J_mol_K": -145.5, "parting": ["W–H 1.74 Å, order 0.61"], "forming": ["W–Si 2.97 Å, order 0.52", "Si–H 1.80 Å, order 0.31"], "charge_on_the_first_reactants_atoms_e": 0.37}]}], "rates": {"°C": [100, 200, 300, 400], "log10_rate_constant_cm3_per_molecule_and_s": {"ωB97M-V": [-9.4, -9.3, -9.4, -9.7], "PW6B95-D3(BJ)": [-9.4, -9.3, -9.3, -9.3], "PBE0-D3(BJ)": [-9.4, -9.3, -9.3, -9.2], "r²SCAN-D4": [-9.4, -9.3, -9.3, -9.2], "range": [0.0, 0.0, 0.1, 0.5]}, "ωB97M-V_log10_chance_per_collision": [0.0, 0.0, -0.1, -0.5], "ωB97M-V_limited_at_300_°C_by": "the reactants' meeting, so this is only a ceiling, and the need to line up can make the real rate far lower", "ωB97M-V_tunnelling_factor_at_the_highest_saddle": [1.0, 1.0, 1.0, 1.0]}, "doubts": ["A single product has to lose its energy in collisions, so at a reactor's low pressure the rate can be far lower, or the product may fall apart in another way.", "Some of these results are doubtful; see the notes after them."], "notes_on_the_results": {"doubts": ["Its highest saddle lies below the free reactants in electronic energy, where transition-state theory overstates the rate. No barrier was sought on the way into the complex before it."]}, "run_times": ["search over shapes, conformers and spins, with the learned potential OrbMol-v2, 2 runs (3 to 23 atoms): 13 to 240 s each on 4 vCPUs (AMD EPYC, Intel Xeon).", "ωB97X-D3(BJ) relaxations and vibrations, and single points in four functionals, in PySCF, 2 runs (23 to 26 atoms): 2,770 to 4,725 s each on 8 vCPUs (AMD EPYC, Intel Xeon).", "ωB97X-D3(BJ) relaxations and vibrations, and single points in four functionals, in PySCF (3 atoms): 13 s on 4 vCPUs (AMD EPYC).", "search over shapes, conformers and spins, with the learned potential OrbMol-v2 (26 atoms): 248 s on 16 vCPUs (AMD EPYC).", "search for a reaction's path, with the learned potential OrbMol-v2 (26 atoms): 1,441 s on 16 vCPUs (AMD EPYC).", "ωB97X-D3(BJ) saddle search and vibrations, and single points in four functionals, in PySCF (26 atoms): 6,002 s on 8 vCPUs (Intel Xeon).", "ωB97X-D3(BJ) relaxation of a complex, its vibrations, and single points in four functionals, in PySCF (26 atoms): 4,157 s on 8 vCPUs (Intel Xeon)."]}